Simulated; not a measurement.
{"material": "P-43m Cu₃VS₄(100) on R-3m KPrO₂(10-14)", "family": "junctions of semiconductors and insulators", "design": {"substrate": "KPrO2", "film": "Cu3VS4", "fit": 1}, "method": "One abrupt interface between two stoichiometric slabs in vacuum, at 0 K, with the film strained to the substrate. Indices are on the axes of each space group's standard setting. Each crystal was relaxed beforehand in r²SCAN+rVV10 in VASP. The learned potential PET-MAD ranked its faces and endings, and with D3 chose the arrangement, and but for magnetic metals and some other magnets set the film's thinning and inner displacements and each slab's far face, which DFT holds as they are. r²SCAN+rVV10 in our DFT code (PAW, 480 eV, dipole correction) relaxed up to 6 Å on each side of the interface, and the same atoms of each slab alone, for up to three pairs of endings. The values are those of the pair with the highest work of separation less the cost of its two cuts, which is the potential's less what the bare slabs gain in DFT. That pair's bare film is then compared, by its shape, with a table, made once beforehand, of the substrates that this library's calculations relaxed for the same cut of its face. Here the most like of them lies clearly above the lowest in a cell that tiles this one, of those with no more paired anions. So the film is also started from that lowest slab, strained to fit, and relaxed and run in the same way as the search's. It ends 0.26 J/m² lower, so the work of separation, the film's bare levels and the dipole are that film's. The field that carries the film's band edges to the interface in the joined cell is still fitted with the search's own film. Band edges are those of the unstrained bulk crystals in HSE06, plus any spin–orbit shift, lined up by the atoms' potentials in each slab's middle, and followed to the interface along any field there. The spin–orbit shifts of KPrO₂ and Cu₃VS₄ are from r²SCAN in VASP.", "check_against_measurements": {"summary": "The valence offsets were compared with published measurements on 103 pairs, whatever face was measured, and the conduction offsets on 40, many of them derived from measured gaps. They were 0.91 and 0.93 eV off (root mean square). Half of the valence offsets were within 0.38 eV, but 19 missed by over 1 eV, and the worst by 3.9 eV. Sorted afterwards, those with a face that is said to be made neutral by a partly filled plane, or with a warning of a field, did no better than predicting no change, and those with a gap of over 6 eV were about 1.2 eV off. The work and the dipole are unchecked. About a fifth of the library was added after this comparison: most of its magnets, ordered alloys and semimetals, every crystal of over 24 atoms, and those with Pr, Nd or a noble gas.", "properties": {"valence offset": {"bar": "missed, with a mean error in a change of 0.92 eV, against a bar of 0.35 and 1.76 for predicting no change", "least_change_taken_as_resolved": "0.95 eV"}, "conduction offset": {"bar": "missed, with a mean error in a change of 0.70 eV, against a bar of 0.35 and 1.42 for predicting no change", "least_change_taken_as_resolved": "0.95 eV"}}}, "known_limit": "Our DFT code often warns that a k-mesh, which is shifted off Γ, lacks the crystal's symmetry. For 107 bulk crystals with that warning, the HSE06 gaps were within 0.1 eV of VASP's. Its effect on the slabs is untested.", "warnings": ["The 4f electrons of Pr are held in the core, as for a trivalent atom, by pslibrary's PAW files with an added f projector that was set by agreement with VASP.", "In real KPrO₂, 4f levels can lie inside this gap, which may then be narrower by over 1 eV, with a higher valence edge, and neither code has them.", "Nothing tests how far the two crystals would react in time, or whether this interface could be grown. Other faces, endings or oxygen contents can give very different values."], "caution": "Some of these results are doubtful; see the notes after them.", "substrate": {"formula": "KPrO2", "space_group": "R-3m", "lattice_lengths_A": [3.647, 3.647, 18.618], "face": "(10-14)", "cells_in_the_ending": 1, "outer_planes_before_relaxing": "KPrO, O at 0.4 Å, KPrO at 2.7 Å, O at 3.0 Å", "on_the_relaxed_bare_face": "each element's outermost atom lies at a depth of 0.0 Å for K, 0.1 Å for O and 0.2 Å for Pr", "hse06_gap_eV": 5.02, "r2scan_rvv10_gap_without_spin_orbit_coupling_eV": 4.01, "spin_orbit_coupling_included": true, "bare_ionisation_energy_eV": 4.92, "bare_electron_affinity_eV": -0.1}, "film": {"formula": "Cu3VS4", "space_group": "P-43m", "lattice_lengths_A": [5.342, 5.342, 5.342], "face": "(100)", "cells_in_the_ending": 2, "outer_planes_before_relaxing": "Cu, S₄ at 1.4 Å, Cu₄V₂ at 2.7 Å", "on_the_relaxed_bare_face": "each element's outermost atom lies at a depth of 0.0 Å for S, 1.2 Å for Cu and 1.3 Å for V", "note": "The lattice lengths are the unstrained crystal's, and the bare levels the strained film's.", "hse06_gap_eV": 2.0, "r2scan_rvv10_gap_without_spin_orbit_coupling_eV": 1.19, "spin_orbit_coupling_included": true, "bare_ionisation_energy_eV": 6.44, "bare_electron_affinity_eV": 4.44}, "fit": "2 cells of Cu₃VS₄(100) on 2 of KPrO₂(10-14), with [011] along [1-210], in 54.7 Å² and 136 atoms; the film is strained by −0.7% and −3.5% in the plane and +1.0% along its normal", "values": {"valence_offset_eV": 0.65, "conduction_offset_eV": -2.37, "work_of_separation_J_per_m2": 0.89, "shortest_distance_across_A": 1.82, "interface_dipole_eV": 2.16, "alignment": "straddling (type I), with the lower conduction edge in Cu₃VS₄ and the higher valence edge in Cu₃VS₄"}, "standard_errors": {}, "definitions": {"valence_offset_eV": "The film's valence edge less the substrate's.", "conduction_offset_eV": "The film's conduction edge less the substrate's.", "work_of_separation_J_per_m2": "The energy to part the interface into two relaxed slabs, with the film still strained.", "shortest_distance_across_A": "The shortest distance between an atom of the substrate and one of the film.", "interface_dipole_eV": "How far joining raises the film's levels against the substrate's, from where a common vacuum level puts them."}, "search": ["the learned potential PET-MAD, with D3's dispersion, relaxed 32 placings, and has a work of separation of 1.24 J/m² for this one, against its own bare slabs", "KPrO₂ ends, before relaxing and in one cell of its face, in KPrO, O at 0.4 Å, KPrO at 2.7 Å, O at 3.0 Å", "Cu₃VS₄(100) is made neutral by a partly filled outer plane, and ends, before relaxing and in 2 cells of its face, in Cu, S₄ at 1.4 Å, Cu₄V₂ at 2.7 Å", "the potential has no spin, and was given La in place of Pr"], "other_endings": [], "bonding": "shortest distance across 1.82 Å (Cu–O, the film's atom first); contacts within 1.17 times their covalent radii and 0.7 Å of both atoms' shortest: Cu–O 1.8 per nm² at 1.82 Å, S–K 7.3 per nm² at 3.39–3.57 Å, S–Pr 3.7 per nm² at 3.40 Å", "structure": {"cell_A": [[7.294, 0.0, 0.0], [0.0, 7.5, 0.0], [0.0, 0.0, 57.6]], "symbols": "O K Pr O O K Pr O O K Pr O O K Pr O O K Pr O O K Pr O O K Pr O O K Pr O O K Pr O O K Pr O O K Pr O O K Pr O O K Pr O O K Pr O Cu S S S S Cu Cu V Cu Cu V S S S S Cu Cu S S S S Cu Cu V Cu Cu V S S S S Cu Cu S S S S Cu Cu V Cu Cu V S S S S Cu Cu S S S S Cu Cu V Cu Cu V S S S S Cu Cu S S S S Cu Cu V Cu Cu V S S S S Cu", "substrate_atoms": 56, "positions_from_the_learned_potential_A": [[1.82, 6.49, 6.76], [3.65, 4.32, 6.65], [3.64, 0.46, 6.83], [1.82, 2.13, 7.02], [3.65, 0.75, 9.18], [1.83, 6.09, 9.44], [1.82, 2.38, 9.39], [3.65, 3.95, 9.63], [1.82, 2.56, 11.88], [3.65, 0.41, 12.07], [3.65, 4.16, 12.07], [1.82, 5.75, 12.26], [3.65, 4.33, 14.49], [1.82, 2.18, 14.68], [1.82, 5.93, 14.68], [3.65, 0.03, 14.87], [1.82, 6.11, 17.11], [3.65, 3.95, 17.3], [3.65, 0.2, 17.3], [1.82, 1.8, 17.49], [3.64, 0.38, 19.69], [1.83, 5.75, 19.98], [1.82, 2.0, 19.95], [3.65, 3.58, 20.21], [1.83, 2.18, 22.29], [0.11, 0.08, 22.83], [0.04, 3.77, 22.64], [1.82, 5.24, 22.55], [5.47, 6.49, 6.76], [0.0, 4.32, 6.65], [7.29, 0.46, 6.83], [5.47, 2.13, 7.02], [0.0, 0.75, 9.18], [5.47, 6.09, 9.44], [5.47, 2.38, 9.39], [7.29, 3.95, 9.63], [5.47, 2.56, 11.88], [7.29, 0.41, 12.07], [7.29, 4.16, 12.07], [5.47, 5.75, 12.26], [7.29, 4.33, 14.49], [5.47, 2.18, 14.68], [5.47, 5.93, 14.68], [7.29, 0.03, 14.87], [5.47, 6.11, 17.11], [7.29, 3.95, 17.3], [7.29, 0.2, 17.3], [5.47, 1.8, 17.49], [0.01, 0.38, 19.69], [5.48, 5.75, 20.01], [5.47, 1.98, 20.0], [7.29, 3.59, 20.21], [5.47, 2.22, 22.31], [3.55, 0.08, 22.82], [3.6, 3.76, 22.64], [5.47, 5.38, 22.6], [1.81, 2.11, 50.95], [1.83, 0.29, 49.79], [1.82, 3.93, 49.78], [5.47, 4.11, 49.83], [5.47, 0.1, 49.83], [7.26, 0.25, 48.48], [3.68, 0.26, 48.48], [1.82, 2.11, 48.45], [3.68, 3.96, 48.48], [7.26, 3.96, 48.47], [5.47, 5.86, 48.55], [3.6, 2.11, 47.18], [0.04, 2.11, 47.19], [7.25, 5.86, 47.22], [3.69, 5.86, 47.23], [1.82, 2.11, 45.78], [5.47, 5.86, 45.82], [1.82, 0.33, 44.4], [1.82, 3.9, 44.4], [5.47, 4.08, 44.4], [5.46, 0.15, 44.4], [7.29, 0.24, 43.08], [3.65, 0.24, 43.08], [1.82, 2.11, 43.11], [3.64, 3.99, 43.08], [7.29, 3.99, 43.08], [5.47, 5.86, 43.11], [3.61, 2.11, 41.81], [0.04, 2.11, 41.81], [7.25, 5.86, 41.81], [3.69, 5.86, 41.81], [1.82, 2.11, 40.41], [5.47, 5.86, 40.41], [1.82, 0.33, 39.01], [1.82, 3.9, 39.01], [5.47, 4.08, 39.01], [5.46, 0.15, 39.01], [7.29, 0.24, 37.69], [3.65, 0.24, 37.68], [1.82, 2.11, 37.71], [3.64, 3.99, 37.69], [7.29, 3.99, 37.68], [5.47, 5.86, 37.71], [3.61, 2.11, 36.42], [0.04, 2.11, 36.41], [7.25, 5.86, 36.42], [3.69, 5.86, 36.41], [1.82, 2.11, 35.01], [5.47, 5.86, 35.01], [1.82, 0.33, 33.61], [1.82, 3.9, 33.61], [5.47, 4.08, 33.61], [5.46, 0.15, 33.61], [7.29, 0.24, 32.29], [3.65, 0.24, 32.29], [1.82, 2.11, 32.32], [3.64, 3.99, 32.29], [7.29, 3.99, 32.29], [5.47, 5.86, 32.32], [3.61, 2.11, 31.02], [0.04, 2.11, 31.02], [7.25, 5.86, 31.02], [3.69, 5.86, 31.02], [1.82, 2.11, 29.6], [5.47, 5.89, 29.63], [1.82, 0.34, 28.17], [1.82, 3.89, 28.19], [5.47, 4.08, 28.26], [5.46, 0.17, 28.23], [7.26, 0.29, 26.88], [3.67, 0.29, 26.88], [1.82, 2.12, 26.88], [3.68, 3.94, 26.91], [7.26, 3.95, 26.91], [5.47, 5.87, 26.99], [3.58, 2.12, 25.56], [0.07, 2.13, 25.57], [7.27, 5.85, 25.67], [3.66, 5.85, 25.67], [5.46, 5.67, 24.43]], "relaxed_positions_A": [[1.82, 6.49, 6.76], [3.65, 4.32, 6.65], [3.64, 0.46, 6.83], [1.82, 2.13, 7.02], [3.65, 0.75, 9.18], [1.83, 6.09, 9.44], [1.82, 2.38, 9.39], [3.65, 3.95, 9.63], [1.82, 2.56, 11.88], [3.65, 0.41, 12.07], [3.65, 4.16, 12.07], [1.82, 5.75, 12.26], [3.65, 4.33, 14.49], [1.82, 2.18, 14.68], [1.82, 5.93, 14.68], [3.65, 0.03, 14.87], [1.82, 6.11, 17.11], [3.65, 3.95, 17.3], [3.65, 0.2, 17.3], [1.82, 1.8, 17.49], [3.64, 0.37, 19.73], [1.82, 5.72, 19.92], [1.82, 1.95, 19.91], [3.65, 3.57, 20.19], [1.82, 2.14, 22.28], [0.1, 0.03, 22.69], [0.05, 3.72, 22.51], [1.82, 5.24, 22.52], [5.47, 6.49, 6.76], [0.0, 4.32, 6.65], [7.29, 0.46, 6.83], [5.47, 2.13, 7.02], [0.0, 0.75, 9.18], [5.47, 6.09, 9.44], [5.47, 2.38, 9.39], [7.29, 3.95, 9.63], [5.47, 2.56, 11.88], [7.29, 0.41, 12.07], [7.29, 4.16, 12.07], [5.47, 5.75, 12.26], [7.29, 4.33, 14.49], [5.47, 2.18, 14.68], [5.47, 5.93, 14.68], [7.29, 0.03, 14.87], [5.47, 6.11, 17.11], [7.29, 3.95, 17.3], [7.29, 0.2, 17.3], [5.47, 1.8, 17.49], [0.01, 0.37, 19.73], [5.47, 5.73, 19.95], [5.47, 1.93, 19.96], [7.29, 3.57, 20.19], [5.47, 2.15, 22.3], [3.54, 0.03, 22.69], [3.59, 3.72, 22.51], [5.47, 5.35, 22.6], [1.81, 2.16, 50.92], [1.82, 0.33, 49.76], [1.82, 3.98, 49.75], [5.47, 4.16, 49.8], [5.47, 0.15, 49.8], [7.26, 0.3, 48.45], [3.68, 0.31, 48.45], [1.82, 2.16, 48.42], [3.68, 4.01, 48.45], [7.26, 4.01, 48.45], [5.47, 5.91, 48.52], [3.6, 2.16, 47.15], [0.04, 2.16, 47.16], [7.25, 5.91, 47.19], [3.68, 5.91, 47.2], [1.82, 2.16, 45.75], [5.47, 5.91, 45.79], [1.82, 0.37, 44.37], [1.82, 3.95, 44.37], [5.47, 4.12, 44.37], [5.46, 0.2, 44.37], [7.29, 0.29, 43.06], [3.64, 0.28, 43.05], [1.82, 2.16, 43.08], [3.64, 4.04, 43.06], [7.29, 4.03, 43.05], [5.47, 5.91, 43.08], [3.6, 2.16, 41.78], [0.04, 2.16, 41.78], [7.25, 5.91, 41.78], [3.69, 5.91, 41.78], [1.82, 2.16, 40.38], [5.47, 5.91, 40.38], [1.82, 0.37, 38.98], [1.82, 3.95, 38.98], [5.47, 4.12, 38.98], [5.46, 0.2, 38.98], [7.29, 0.29, 37.66], [3.64, 0.28, 37.66], [1.82, 2.16, 37.68], [3.64, 4.04, 37.66], [7.29, 4.03, 37.66], [5.47, 5.91, 37.68], [3.6, 2.16, 36.39], [0.04, 2.16, 36.38], [7.25, 5.91, 36.39], [3.69, 5.91, 36.38], [1.82, 2.16, 34.98], [5.47, 5.91, 34.98], [1.82, 0.37, 33.58], [1.82, 3.95, 33.58], [5.47, 4.12, 33.58], [5.46, 0.2, 33.58], [7.29, 0.29, 32.26], [3.64, 0.28, 32.26], [1.82, 2.16, 32.29], [3.64, 4.04, 32.26], [7.29, 4.03, 32.26], [5.47, 5.91, 32.29], [3.6, 2.16, 30.99], [0.04, 2.16, 30.99], [7.25, 5.91, 30.99], [3.69, 5.91, 30.99], [1.82, 2.14, 29.57], [5.47, 5.94, 29.61], [1.82, 0.38, 28.14], [1.82, 3.93, 28.18], [5.47, 4.12, 28.25], [5.47, 0.23, 28.21], [7.27, 0.33, 26.84], [3.67, 0.33, 26.84], [1.82, 2.17, 26.83], [3.68, 3.99, 26.9], [7.26, 3.99, 26.9], [5.47, 5.91, 26.95], [3.58, 2.18, 25.54], [0.06, 2.18, 25.54], [7.26, 5.89, 25.65], [3.68, 5.88, 25.65], [5.47, 5.65, 24.4]], "largest_force_eV_per_A": 0.075}, "notes_on_the_results": {"warnings": ["Cu₃VS₄'s bare levels, and so the dipole, are those of its partly filled plane, and may be far from a real surface's. So may the line-up, where the crystals hardly bond.", "Alone, the slab of Cu₃VS₄ has rearranged, moving an atom of Cu by 3.7 Å. Its bare levels are that slab's, and the work is measured against it.", "The joined cell is the search's own, and wasn't started again from the lower bare film, so it may not be the lowest. A lower one would have a higher work, and could have another line-up and dipole.", "The comparison with measurements had each search's own bare slabs and joined cell, so it doesn't test a work that is found this way."]}, "run_times": ["structure search with the learned potential PET-MAD and D3 (136 atoms): 197 s on 16 vCPUs (AMD EPYC).", "r²SCAN+rVV10 potentials and edges of a bulk crystal in our DFT code, 2 runs (4 to 8 atoms): 7 to 8 s each on 16 vCPUs (AMD EPYC).", "HSE06 band edges of a bulk crystal in our DFT code (4 atoms): 38 s on 16 vCPUs (AMD EPYC).", "HSE06 band edges of a bulk crystal in our DFT code (8 atoms): 13 s on 16 vCPUs (AMD EPYC).", "r²SCAN+rVV10 relaxation of a slab in our DFT code, 3 runs (56 to 136 atoms): 35 to 1,689 s each on 16 vCPUs (AMD EPYC, Intel Xeon).", "r²SCAN+rVV10 single point of a slab in our DFT code, 3 runs (56 to 136 atoms): 37 to 744 s each on 16 vCPUs (AMD EPYC, Intel Xeon).", "r²SCAN+rVV10 relaxation of the film that starts from the table's slab in our DFT code (80 atoms): 231 s on 16 vCPUs (Intel Xeon).", "r²SCAN+rVV10 single point of the film that starts from the table's slab in our DFT code (80 atoms): 240 s on 16 vCPUs (Intel Xeon).", "HSE06 band edges of KPrO₂, at listed points and over the zone, in our DFT code (4 atoms): 11 s on 16 vCPUs (AMD EPYC).", "HSE06 band edges of Cu₃VS₄, at listed points and over the zone, in our DFT code (8 atoms): 15 s on 16 vCPUs (Intel Xeon)."]}